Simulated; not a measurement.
{"property": "local vibrational modes of a defect", "host": "rock-salt MgO", "formula": "MgO", "defect": "N on a site of O", "symbol": "N_O", "charge": "+4", "space_group_of_the_host": "Fm-3m", "series": ["Local modes of an atom on a site of O in rock-salt MgO", "Local modes of N_O in rock-salt MgO, by charge", "Local modes of N_O(+4) across hosts"], "method": "Every value is calculated by DFT, and not measured, in the plane-wave PAW program VASP 6.6.1, and is in the meta-GGA r²SCAN unless it's under another method's name. The cell has 78 sites, on the lattice of r²SCAN in our DFT code, with one mean-value k-point, a cutoff of 500 eV and the PAW files Mg, N_GW_new and O_GW_new. Its charge has a uniform background, and its forces no correction for that. Each run began with a rough one in PBEsol, from neutral atoms, whose mismatch in charge can set off a BRMIX warning there. The form and spin that it starts from were the lowest at this charge in HSE06, in a search of many sites, shapes and spins in our DFT code, on an earlier build, in which this charge is stable for some Fermi levels. That leaves out states whose carrier spreads into the host's bands. Such a search misses a lower form in about 4% of cases. r²SCAN relaxed that start, and moved the light atom (N#1) by ±0.02 Å along three axes. The other force constants began as the perfect supercell's in r²SCAN, with guessed springs for new bonds. Those that a local mode needs were then calculated, by further moves along it, until at least 95% of it lay along calculated moves. That analysis is by our own code. To compare methods, the screened hybrid HSE06 and the GGAs PBEsol and RPBE were each set to relax the defect in that cell, and to move it there along the highest of those modes, up to three (only the highest of a degenerate set), allowing for a small change in their shape. All keep that one lattice. Each method's own would change its values. There is no dispersion term, spin–orbit coupling, temperature or zero-point expansion of the lattice.", "lab_check": "For modes of heavier atoms, r²SCAN passed a check against 45 measured lines in semiconductors, with none in an oxide. It found no mode for one. Its harmonic values of the rest were 2.0% off on average and 9% at worst, and its changes between defects in one host were 8% off, with the right sign in 269 of the 270 that were over 3%. HSE06 was about 2% off, and PBEsol and RPBE 3 to 4% too low. Over both H and heavier atoms, 45 isotope shifts were 4.6% off. Most of the measured lines were read in abstracts, reviews and tables, and no mode in a gap of the host's bands was among them.", "known_error": "In 95 defects in oxides, nitrides and other crystals with wide gaps, a cell of about twice this size changed local modes by 0.5% on average and 2.6% at most, but for one that relaxed otherwise. A 2×2×2 k-mesh changed those of about 120 defects by 0.2% on average and 3% at most. Harder PAW files at 950 eV changed 115 defects' modes by 0.5% on average and 7% at most. Moving every atom changed three defects' by at most 0.2%. A mode near a band's edge can count as local in one cell and not in another, and one can be missed if it's weakly localised, above all in a gap, or if it lies mostly on a displaced neighbour. Under 1,000 cm⁻¹ HSE06's values, which come from its forces, are now and then rough. ", "definitions": "A local mode here lies outside the perfect crystal's phonon bands (over 1% above their top, or in a gap and 2.5% clear of them), and has at least 30% of its kinetic energy on the light atoms and their neighbours. The defect's other atoms may have modes of their own, which are given apart, and only where they were calculated and lie over 2% above the bands. The point group is that of the atoms within about 3 Å of the defect, to 0.05 Å. Modes that it makes degenerate are given as one, at their mean, since the cell's shape and its k-points can split them, and can lower the point group too. Wavenumbers are harmonic unless they're called anharmonic, and are for each element's commonest isotope. Whether a mode shows in infrared absorption or Raman scattering isn't calculated. A light atom's force constants and own wavenumbers are with every other atom held, along its three principal axes, and aren't lines of a spectrum. Its quartiles are those of the wavenumbers among which its kinetic energy along that axis is shared once all atoms move. Inside the host's bands these are rough, since they rest mostly on the perfect crystal's force constants, and are no sharp lines. A small v is a vacancy.", "notes": ["In the search this charge was not stable in r²SCAN, so it may not occur in equilibrium."], "structure_in_r²SCAN": {"shape": "One N lies between the sites, with 2 O at 1.39 Å and 4 Mg at 1.96 to 2.39 Å. A 6-fold site of O is empty, 1.60 Å from the N.", "point_group": "Cs", "atoms_Å": {"N#1": "0.000 0.000 0.000", "O#2": "-1.095 0.513 -0.692", "O#3": "0.513 -1.098 -0.688", "Mg#4": "1.071 1.058 -1.254", "Mg#5": "-1.594 0.692 1.407", "Mg#6": "0.698 -1.594 1.404", "Mg#7": "-1.554 -1.569 -0.906", "O#8": "2.878 0.704 -0.846", "O#9": "0.716 0.705 -3.059", "O#10": "0.726 2.870 -0.846"}, "largest_force_left_eV/Å": 0.007}, "electrons_in_r²SCAN": {"net_spin_μB": 1, "moments_in_the_atoms'_spheres_μB": {"N#1": 0.46, "O#2": 0.12, "O#3": 0.12}, "least_gap_within_one_spin_at_the_k_point_eV": 1.49, "energies_of_other_net_spins_above_it_unrelaxed_eV": {"3 μB": 4.49}}, "top_of_the_host's_phonon_bands_in_r²SCAN": "703 cm⁻¹, from the force constants of a perfect cell of 160 sites. Those lack the long-range field of the longest longitudinal optical waves, which may lie higher, or in a gap. Without that field a gap among the optical bands can also close, and a mode in it then isn't listed.", "local_modes": [{"r²SCAN_wavenumber_cm⁻¹": 980, "degeneracy": 1, "lies": "39% above the host's phonon bands", "shares_of_its_kinetic_energy": {"N#1": 0.57, "O#2": 0.2, "O#3": 0.2}, "moves_for_a_longest_of_1": {"N#1": "0.41 0.40 0.82", "O#2": "-0.41 0.06 -0.38", "O#3": "0.06 -0.40 -0.37", "Mg#4": "0.04 0.04 0.01", "Mg#7": "-0.04 -0.04 0.01"}, "changes_of_bonds_with_those_moves": {"N#1–O#2": 1.11, "N#1–O#3": 1.1, "N#1–Mg#4": 0.13, "N#1–Mg#6": -0.37, "N#1–Mg#5": -0.37, "N#1–Mg#7": 0.89}, "direction_of_N#1's_move": "20° from a ⟨111⟩ direction", "isotopes_in_r²SCAN": [{"change": "¹⁵N in place of ¹⁴N at N#1", "wavenumber_cm⁻¹": 961, "shift_cm⁻¹": -18.7}], "by_method_cm⁻¹": {"r²SCAN": 980, "HSE06": 1094, "PBEsol": 965, "RPBE": 922}, "methods'_range_as_%_of_their_mean": 17.4}, {"r²SCAN_wavenumber_cm⁻¹": 853, "degeneracy": 1, "lies": "21% above the host's phonon bands", "motion": "N#1 moves to and fro between O#2 and O#3, lengthening one distance as it shortens the other: an asymmetric stretch.", "shares_of_its_kinetic_energy": {"N#1": 0.5, "O#3": 0.18, "O#2": 0.18}, "moves_for_a_longest_of_1": {"N#1": "-0.71 0.71 0.01", "O#2": "0.44 -0.21 0.27", "O#3": "0.21 -0.44 -0.28", "Mg#4": "-0.10 0.10 0.00", "Mg#5": "0.02 0.00 -0.12", "Mg#6": "0.00 -0.02 0.12", "Mg#7": "-0.09 0.08 0.00", "O#8": "0.01 -0.05 0.00", "O#9": "0.04 -0.04 0.00", "O#10": "0.05 -0.01 0.00"}, "changes_of_bonds_with_those_moves": {"N#1–O#2": -1.37, "N#1–O#3": 1.38, "N#1–Mg#6": 0.81, "N#1–Mg#5": -0.82}, "direction_of_N#1's_move": "0° from a ⟨110⟩ direction", "isotopes_in_r²SCAN": [{"change": "¹⁵N in place of ¹⁴N at N#1", "wavenumber_cm⁻¹": 839, "shift_cm⁻¹": -14.3}], "by_method_cm⁻¹": {"r²SCAN": 853, "HSE06": 976, "PBEsol": 853, "RPBE": 807}, "methods'_range_as_%_of_their_mean": 19.5}, {"r²SCAN_wavenumber_cm⁻¹": 737, "degeneracy": 1, "lies": "5% above the host's phonon bands, but so near them that the longest longitudinal optical waves, which the cell lacks, may reach it", "shares_of_its_kinetic_energy": {"O#9": 0.45, "Mg#4": 0.26, "N#1": 0.1}, "moves_for_a_longest_of_1": {"N#1": "-0.28 -0.29 0.30", "Mg#4": "0.03 0.03 -0.62", "O#8": "0.05 -0.02 0.05", "O#9": "0.15 0.15 0.98", "O#10": "-0.02 0.05 0.05"}, "changes_of_bonds_with_those_moves": {"N#1–Mg#4": 0.93, "N#1–Mg#6": -0.29, "N#1–Mg#5": -0.29, "N#1–Mg#7": -0.23}, "isotopes_in_r²SCAN": [{"change": "¹⁵N in place of ¹⁴N at N#1", "wavenumber_cm⁻¹": 735, "shift_cm⁻¹": -1.7}], "by_method_cm⁻¹": {"r²SCAN": 737, "HSE06": 735, "PBEsol": 719, "RPBE": 730}, "methods'_range_as_%_of_their_mean": 2.5}, {"r²SCAN_wavenumber_cm⁻¹": 718, "degeneracy": 1, "lies": "2% above the host's phonon bands, but so near them that the longest longitudinal optical waves, which the cell lacks, may reach it", "motion": "It mainly stretches Mg#4–N#1.", "shares_of_its_kinetic_energy": {"Mg#4": 0.27, "N#1": 0.25, "O#8": 0.12, "O#10": 0.1, "O#9": 0.03}, "moves_for_a_longest_of_1": {"N#1": "-0.59 -0.58 0.55", "O#2": "0.15 -0.11 -0.02", "O#3": "-0.11 0.15 -0.02", "Mg#4": "0.58 0.55 -0.02", "Mg#7": "-0.06 0.00 0.04", "O#8": "-0.63 0.03 -0.14", "O#9": "-0.12 -0.12 -0.26", "O#10": "0.02 -0.57 -0.12"}, "changes_of_bonds_with_those_moves": {"N#1–O#2": -0.13, "N#1–O#3": -0.11, "N#1–Mg#4": 1.62, "N#1–Mg#6": -0.55, "N#1–Mg#5": -0.56, "N#1–Mg#7": -0.53}, "direction_of_N#1's_move": "2° from a ⟨111⟩ direction", "isotopes_in_r²SCAN": [{"change": "¹⁵N in place of ¹⁴N at N#1", "wavenumber_cm⁻¹": 712, "shift_cm⁻¹": -5.8}, {"change": "²⁶Mg in place of ²⁴Mg at Mg#4", "wavenumber_cm⁻¹": 711, "shift_cm⁻¹": -7.4}]}], "light_atoms_in_r²SCAN": [{"atom": "N#1", "neighbours_Å": {"O#2": 1.393, "O#3": 1.394, "Mg#4": 1.959, "Mg#6": 2.236, "Mg#5": 2.236, "Mg#7": 2.387}, "principal_axes": [{"axis": "-0.41 -0.41 -0.82", "force_constant_eV/Å²": 30.9, "own_wavenumber_cm⁻¹": 774, "quartiles_cm⁻¹": [220, 980, 980]}, {"axis": "-0.71 0.70 0.01", "force_constant_eV/Å²": 20.7, "own_wavenumber_cm⁻¹": 634, "quartiles_cm⁻¹": [90, 850, 850]}, {"axis": "-0.57 -0.58 0.57", "force_constant_eV/Å²": 17.6, "own_wavenumber_cm⁻¹": 585, "quartiles_cm⁻¹": [370, 650, 720]}]}], "bonds_by_method_Å": {"mean from N#1 to O#2 and O#3": {"r²SCAN": 1.393, "HSE06": 1.361, "PBEsol": 1.395, "RPBE": 1.415}}, "host_crystal": {"primitive_cell_Å": ["2.1019 -2.1019 0.0000", "-2.1019 0.0000 -2.1019", "2.1019 2.1019 0.0000"], "supercell_matrices": {"78 sites": [[-1, 3, 1], [1, 3, 4], [4, 3, 2]]}}, "run_times": ["r²SCAN relaxation, force constants and local modes, in VASP, in the small cell (78 atoms): 4,108 s on 16 vCPUs (AMD EPYC).", "HSE06 relaxation and displacements, in VASP, in the small cell (78 atoms): 2,053 s on 32 vCPUs (Intel Xeon).", "PBEsol relaxation and displacements, in VASP, in the small cell (78 atoms): 559 s on 16 vCPUs (AMD EPYC).", "RPBE relaxation and displacements, in VASP, in the small cell (78 atoms): 726 s on 16 vCPUs (Intel Xeon).", "r²SCAN single point at another spin, in VASP, in the small cell (78 atoms): 86 s on 16 vCPUs (AMD EPYC)."]}